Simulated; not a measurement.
{"formula": "Ba4YIr3O12", "space_group": "C2/m", "property": "effective masses", "method": {"name": "r²SCAN without spin–orbit coupling or phonons, as the bare bands' conductivity masses, averaged over each edge's carriers at 300 K", "program": "The DFT code and BoltzTraP2 26.3.1", "known_error": "Our tests don't cover masses that fail their checks, or that are from a gap under 0.1 eV."}, "notes": ["Carrier masses, by BoltzTraP2 on the DFT code's bands in r²SCAN without spin–orbit coupling, whose gap is 0.07 eV. They are averaged over the carriers in all of a band edge's valleys at 300 K, with one relaxation time. Below, k is in the reciprocal axes of the conventional cell. The figures in these notes are only a guide, and aren't given as values.", "The remaining notes are on the crystal's structure and ground state.", "The ground state's two gaps alone don't show whether spin–orbit coupling has inverted the bands.", "The magnetic orders were compared without spin–orbit coupling, which is strong on Ir, and can change which is lowest.", "r²SCAN can choose the wrong magnetic order, or give one to a crystal that really has none."], "caution": "Some of these results are doubtful; see the notes after them.", "structure": {"cell": {"a": 10.121, "b": 5.928, "c": 10.431, "beta": 110.66}, "sites": [["Ba", "4i", 0.1278, 0, 0.3859], ["Ba", "4i", 0.2833, 0, 0.8586], ["Y", "2a", 0, 0, 0], ["Ir", "2d", 0, 0.5, 0.5], ["Ir", "4i", 0.4217, 0, 0.2421], ["O", "4i", 0.2286, 0, 0.1189], ["O", "4i", 0.3798, 0, 0.6186], ["O", "8j", 0.0321, 0.2613, 0.8645], ["O", "8j", 0.1153, 0.2608, 0.6315]], "relaxed_in": "r²SCAN", "starting_structure": "a guess, made by putting other elements into another crystal's structure, and relaxing or resizing it with learned potentials"}, "values": {"electron_mass_mₑ": null, "hole_mass_mₑ": null}, "ground_state": {"method": "r²SCAN", "program": "dft", "energy_above_hull_meV_per_atom": 0, "magnetic_order": "antiferromagnetic"}, "notes_on_the_results": {"notes": ["Electrons, whose edge lies at a point near k = (0, 0.29, 0): 0.97 mₑ along a, 8.37 along b and 40.0 normal to the ab plane, with a harmonic mean of 2.56. Their density-of-states mass, with all bands and valleys, is 5.67 mₑ. At the edge's own wavevector, the next band of its spin lies 0.74 eV higher. Among the states within 0.1 eV of the edge, that vertical distance falls to about 0.60 eV.", "Holes, whose edge lies at a point near k = (0.08, 0.46, 0.16): 1.28 mₑ along a, 2.72 along b and 10.2 normal to the ab plane, with a harmonic mean of 2.41. Their density-of-states mass, with all bands and valleys, is 5.18 mₑ. At the edge's own wavevector, the next band of its spin lies 0.21 eV lower. Among the states within 0.1 eV of the edge, that vertical distance falls to about 0.09 eV.", "With a gap under 0.1 eV the masses are unsure, since a slight error in the levels could close it, or change a light mass greatly.", "The remaining notes are on the crystal's structure and ground state.", "Without a U, the gap in r²SCAN of a compound with moments on an open d shell can be several times too narrow."]}, "run_times": {"this_property": ["r²SCAN single point with band energies, 6 runs (20 atoms, 288 k-points, spin-polarised): from 52 s (bands at 2 k-points) to 2.4 min (bands at 320 k-points) on 16 vCPUs (AMD EPYC), summing to 11 min.", "BoltzTraP2, band interpolation and Boltzmann transport (20 atoms, 10 bands, 575 irreducible k-points): 8 s on 4 vCPUs (AMD EPYC).", "Together these used 3.0 vCPU-hours."]}}